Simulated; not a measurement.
{"property": "nucleation of a metal on a surface: a small cluster, flat against heaped", "metal": "Al", "atoms": 3, "substrate": "bare TiN(111), ending in Ti", "series": ["Al clusters on bare TiN(111), ending in Ti, by the number of atoms", "Clusters of 3 atoms on bare TiN(111), ending in Ti, by the metal", "Clusters of 3 Al atoms, by the substrate"], "slab": "The slab was cut from the bulk crystal, with 7 atomic layers, of which 4 are Ti. The lowest 3 are held at the bulk's places. A held layer of O covers its back. Its cell has 96 atoms. This slab's lowest state is magnetic in r²SCAN+rVV10, and more weakly so in RPBE, which wasn't checked against a measurement.", "method": "Plane-wave PAW DFT, with a dipole correction, a 3×3 k-mesh and 0.15 eV of Gaussian smearing, from which the energies are extrapolated to none. PBEsol (cutoff 510 eV) chose the structures. r²SCAN+rVV10 (570 eV) and RPBE (510 eV) relaxed those again wherever they give a value, with no wider search. All are on r²SCAN+rVV10's lattice. In the DFT code each final energy had a search for lower electronic states with collinear spins, which doesn't try every magnetic order. There is no spin–orbit, zero-point or thermal term, and no vibrations were calculated. The free atom is in each method's lowest state, which needn't be the real atom's.", "search": "The learned potentials PET-MAD-S v1.6.0 and PET-OMat-S v1.0.0 (with D3) and a third one relaxed 390 random, grown and altered starts, and any that split or came within 4.3 Å of its periodic image was dropped. PBEsol at 450 eV on a 2×2 k-mesh shifted off Γ began to relax 11 of their low structures, and went on with 5, of which 1 had the full settings. A potential also chose some of the relaxations' steps, but every structure here ends on DFT's own forces (at most 0.06 eV/Å, or 0.08 in the other relaxed methods).", "definitions": "A cluster is heaped if an atom sits on top of others, or stands over 1.2 Å above one and clearly further from the slab, so an upright one counts. Any other is called flat, and can be tilted, puckered or even three-dimensional. Either may be a saddle. One under which a bond of the slab has parted counts apart, as reacted. Reactions, alloying and defects weren't searched for. But for their difference, the energies are of the lower of flat and heaped, and a positive binding is a gain.", "known_errors": "This method missed our own marks against measurements. In r²SCAN+rVV10, dimers' binding on metals had a median error of 47% (0.09 eV; always guessing the measured median gives 34%), too strong in 6 of 14, with the right sign in 10 of 11 changes over 0.1 eV. Lone atoms' binding, nearly all on metals, had a median error of 26% (0.53 eV; always guessing the measured median gives 15%), too strong in 21 of 26, with the right sign in 48 of 62 changes over 0.1 eV. Whether the flat cluster of six is the lower gave the observed wetting in 50 of 59 pairs, and wrongly said 'wets' in 9 and 'does not wet' in 0, while guessing that metals alone are wetted gets 50. No nitride, silica or passivated face was among these. A search of twice the effort from another seed, on 25 random pairs of this sort, ended over 0.1 eV lower for 8 of 129 structures and as much higher for 1 (by at most 1.2 eV, or 11% of that one's binding against free atoms). It found 6 forms that the first hadn't, and missed 3. With a denser mesh (and a metal one layer thicker) or a wider sheet, the binding per atom of 12 clusters of four against free atoms moved by at most 0.09 eV (2%). Heaped less flat moved by at most 0.11 eV (10% of its mean size), but for one case whose new search missed the lowest heap, by 2.0 eV.", "doubts": ["Some of these results are doubtful; see the notes after them."], "energies_eV": {"binding per atom, against lone adatoms": {"PBEsol": 0.44, "r²SCAN+rVV10": 0.42, "RPBE": 0.39}, "binding of the last atom, against a lone adatom": {"PBEsol": 0.94, "r²SCAN+rVV10": 0.92, "RPBE": 0.83}, "energy per atom over the bulk metal": {"PBEsol": -0.49, "r²SCAN+rVV10": -0.5, "RPBE": -0.46}, "binding per atom, against free atoms": {"PBEsol": 4.3, "r²SCAN+rVV10": 4.24, "RPBE": 3.62}}, "agreement_on_the_sign": {"binding per atom, against lone adatoms": "all 3 methods agree"}, "forms_not_found": {"heaped": "Of the heaped structures that PBEsol followed, 2 became flat."}, "structures_in_PBEsol": {"surface_cell_ang": [[10.35, 0.0], [-5.17, 8.96]], "flat": {"shape": "planar", "raised_atoms": 0, "distances_between_neighbours_ang": [2.66, 2.67, 2.67], "each_atom's_nearest_in_the_slab_ang": ["Ti 2.69, Ti 2.69, Ti 2.85", "Ti 2.68, Ti 2.69, Ti 2.84", "Ti 2.68, Ti 2.69, Ti 2.84"], "heights_over_the_clean_slab's_highest_atom_but_H_ang": [2.11, 2.1, 2.1], "largest_move_of_a_slab_atom_but_H_ang": 0.04, "bader_charge_e": -1.26, "atoms'_Hirshfeld_moments_muB": [0.0, 0.0, 0.0], "moment_of_the_cell_muB": 3.0, "work_function_eV": 4.31, "binding_within_the_cluster_lifted_off_and_frozen_eV": 4.33, "binding_of_that_frozen_cluster_to_the_slab_eV": 8.57, "distance_to_its_periodic_image_ang": 8.1, "atoms_from_its_middle_ang": ["Al 0.77 1.33 0.00", "Al 0.77 -1.34 0.00", "Al -1.54 0.00 0.00"], "nearest_slab_atoms_ang": ["Ti -0.86 -1.49 -2.12", "Ti 1.74 0.01 -2.12", "Ti -0.86 1.51 -2.12", "Ti 1.72 -2.97 -2.11", "Ti -3.44 0.01 -2.11", "Ti 1.72 2.99 -2.11"]}}, "lone_adatom": {"binding_against_the_free_atom_eV": {"PBEsol": 3.86, "r²SCAN+rVV10": 3.81, "RPBE": 3.23}, "in_PBEsol": {"each_atom's_nearest_in_the_slab_ang": ["Ti 2.64, Ti 2.65, Ti 2.65"], "heights_over_the_clean_slab's_highest_atom_but_H_ang": [2.01], "largest_move_of_a_slab_atom_but_H_ang": 0.04, "bader_charge_e": -0.49, "atoms'_Hirshfeld_moments_muB": [0.0], "moment_of_the_cell_muB": 5.2, "work_function_eV": 4.43}}, "free_atom's_unpaired_electrons": {"PBEsol": 1.0, "r²SCAN+rVV10": 1.0, "RPBE": 1.0}, "bulk_metal_cohesive_energy_eV": {"PBEsol": 3.81, "r²SCAN+rVV10": 3.74, "RPBE": 3.16}, "clean_slab_in_PBEsol": {"work_function_eV": 4.6}, "other_runs": "Those of the lone adatom, the clean slab and the other references are in this pair's record of two atoms, and each smaller cluster's in its own.", "notes_on_the_results": {"doubts": ["The program questioned the state or energy of the lone adatom in RPBE (unconfirmed_state), the flat cluster of 2 in PBEsol (unconfirmed_state) and the flat cluster of 2 in RPBE (unconfirmed_state).", "The clean slab is magnetic in PBEsol, r²SCAN+rVV10 and RPBE, which may be an artefact, and the energies there include whatever of that magnetism the metal quenches."]}, "run_times": ["relaxations with a learned potential, and not DFT, 3 runs (99 atoms): 1 to 14 s each on one shared H100.", "search for a cluster's structures on the learned potential PET-MAD-S v1.6.0 (99 atoms): 399 s on 8 vCPUs (AMD EPYC).", "search for a cluster's structures on the learned potential PET-OMat-S v1.0.0 (99 atoms): 598 s on 8 vCPUs (AMD EPYC).", "PBEsol points of a first look at a cluster, in the DFT code, 4 runs (99 atoms): 116 to 262 s each on 16 vCPUs (AMD EPYC).", "PBEsol points of a first look at a cluster (first steps chosen on PET-MAD-S v1.6.0, corrected to them), in the DFT code, 2 runs (99 atoms): 216 to 284 s each on 16 vCPUs (AMD EPYC).", "PBEsol points of a first look at a cluster (first steps chosen on PET-OMat-S v1.0.0, corrected to them), in the DFT code, 5 runs (99 atoms): 135 to 283 s each on 16 vCPUs (AMD EPYC).", "PBEsol points that relax a cluster (first steps chosen on PET-OMat-S v1.0.0, corrected to them), in the DFT code, 4 runs (99 atoms): 207 to 950 s each on 16 vCPUs (AMD EPYC).", "PBEsol points that relax a cluster, in the DFT code (99 atoms): 95 s on 16 vCPUs (AMD EPYC).", "PBEsol points that relax a cluster, with the search for lower states (first steps chosen on PET-OMat-S v1.0.0, corrected to them), in the DFT code (99 atoms): 493 s on 32 vCPUs (AMD EPYC).", "r²SCAN+rVV10 points that relax a cluster, with the search for lower states (first steps chosen on PET-OMat-S v1.0.0, corrected to them), in the DFT code (99 atoms): 1,356 s on 32 vCPUs (AMD EPYC).", "RPBE points that relax a cluster, with the search for lower states (first steps chosen on PET-OMat-S v1.0.0, corrected to them), in the DFT code (99 atoms): 478 s on 32 vCPUs (AMD EPYC).", "PBEsol single points of a cluster lifted off its slab, with the search for lower states, in the DFT code (3 atoms): 20 s on 8 vCPUs (AMD EPYC)."]}